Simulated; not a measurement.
{"material": "P6₃mc ZnO(10-10) on R-3m RbNdO₂(0001)", "family": "junctions of semiconductors and insulators", "design": {"substrate": "RbNdO2", "film": "ZnO", "fit": 1}, "method": "One abrupt interface between two stoichiometric slabs in vacuum, at 0 K, with the film strained to the substrate. Indices are on the axes of each space group's standard setting. Each crystal was relaxed beforehand in r²SCAN+rVV10 in VASP. The learned potential PET-MAD ranked its faces and endings, and with D3 chose the arrangement, and but for magnetic metals and some other magnets set the film's thinning and inner displacements and each slab's far face, which DFT holds as they are. r²SCAN+rVV10 in our DFT code (PAW, 480 eV, dipole correction) relaxed up to 6 Å on each side of the interface, and the same atoms of each slab alone, for up to three pairs of endings. The values are those of the pair with the highest work of separation less the cost of its two cuts, which is the potential's less what the bare slabs gain in DFT. Band edges are those of the unstrained bulk crystals in HSE06, plus any spin–orbit shift from r²SCAN in VASP, lined up by the atoms' potentials in each slab's middle, and followed to the interface along any field there.", "check_against_measurements": {"summary": "The valence offsets were compared with published measurements on 103 pairs, whatever face was measured, and the conduction offsets on 40, many of them derived from measured gaps. They were 0.91 and 0.93 eV off (root mean square). Half of the valence offsets were within 0.38 eV, but 19 missed by over 1 eV, and the worst by 3.9 eV. Sorted afterwards, those with a face that is said to be made neutral by a partly filled plane, or with a warning of a field, did no better than predicting no change, and those with a gap of over 6 eV were about 1.2 eV off. The work and the dipole are unchecked. About a fifth of the library was added after this comparison: most of its magnets, ordered alloys and semimetals, every crystal of over 24 atoms, and those with Pr, Nd or a noble gas.", "properties": {"valence offset": {"bar": "missed, with a mean error in a change of 0.92 eV, against a bar of 0.35 and 1.76 for predicting no change", "least_change_taken_as_resolved": "0.95 eV"}, "conduction offset": {"bar": "missed, with a mean error in a change of 0.70 eV, against a bar of 0.35 and 1.42 for predicting no change", "least_change_taken_as_resolved": "0.95 eV"}}}, "warnings": ["The 4f electrons of Nd are held in the core, as for a trivalent atom, by pslibrary's PAW files with an added f projector that was set by agreement with VASP.", "In real RbNdO₂, 4f levels can lie inside this gap, which may then be narrower by half an eV or more, and neither code has them.", "Nothing tests how far the two crystals would react in time, or whether this interface could be grown. Other faces, endings or oxygen contents can give very different values."], "caution": "Some of these results are doubtful; see the notes after them.", "substrate": {"formula": "RbNdO2", "space_group": "R-3m", "lattice_lengths_A": [3.634, 3.634, 19.558], "face": "(0001)", "cells_in_the_ending": 2, "outer_planes_before_relaxing": "Rb, O₂ at 2.1 Å", "on_the_relaxed_bare_face": "each element's outermost atom lies at a depth of 0.0 Å for Rb, 1.7 Å for O and 2.9 Å for Nd", "hse06_gap_eV": 4.79, "r2scan_rvv10_gap_without_spin_orbit_coupling_eV": 3.8, "spin_orbit_coupling_included": true, "bare_ionisation_energy_eV": 2.39, "bare_electron_affinity_eV": -2.4}, "film": {"formula": "ZnO", "space_group": "P6_3mc", "lattice_lengths_A": [3.232, 3.232, 5.202], "face": "(10-10)", "cells_in_the_ending": 1, "outer_planes_before_relaxing": "ZnO, ZnO at 0.9 Å, ZnO at 2.8 Å", "on_the_relaxed_bare_face": "each element's outermost atom lies at a depth of 0.0 Å for O and 0.3 Å for Zn", "note": "The lattice lengths are the unstrained crystal's, and the bare levels the strained film's.", "hse06_gap_eV": 2.52, "r2scan_rvv10_gap_without_spin_orbit_coupling_eV": 1.19, "spin_orbit_coupling_included": true, "bare_ionisation_energy_eV": 7.13, "bare_electron_affinity_eV": 4.6}, "fit": "4 cells of ZnO(10-10) on 6 of RbNdO₂(0001), with [1-21-3] along [1-100], in 68.6 Å² and 200 atoms; the film is strained by +4.8% and −2.6% in the plane and −0.8% along its normal", "values": {"valence_offset_eV": -1.74, "conduction_offset_eV": -4.01, "work_of_separation_J_per_m2": 0.45, "shortest_distance_across_A": 2.83, "interface_dipole_eV": 2.99, "alignment": "staggered (type II), with the lower conduction edge in ZnO and the higher valence edge in RbNdO₂"}, "standard_errors": {"valence_offset_eV": 0.2, "conduction_offset_eV": 0.2, "interface_dipole_eV": 0.2}, "definitions": {"valence_offset_eV": "The film's valence edge less the substrate's.", "conduction_offset_eV": "The film's conduction edge less the substrate's.", "work_of_separation_J_per_m2": "The energy to part the interface into two relaxed slabs, with the film still strained.", "shortest_distance_across_A": "The shortest distance between an atom of the substrate and one of the film.", "interface_dipole_eV": "How far joining raises the film's levels against the substrate's, from where a common vacuum level puts them.", "standard_errors": "Rough allowances for tied endings, a field in a slab, charge in r²SCAN's bands or a semimetal's gap on the k-mesh. They aren't statistical, and leave out the method's own error."}, "search": ["the learned potential PET-MAD, with D3's dispersion, relaxed 32 placings, and has a work of separation of 0.83 J/m² for this one", "RbNdO₂(0001) is made neutral by a partly filled outer plane, and ends, before relaxing and in 2 cells of its face, in Rb, O₂ at 2.1 Å", "ZnO ends, before relaxing and in one cell of its face, in ZnO, ZnO at 0.9 Å, ZnO at 2.8 Å", "the potential has no spin, and was given La in place of Nd"], "other_endings": [], "bonding": "shortest distance across 2.83 Å (O–Rb, the film's atom first); contacts within 1.17 times their covalent radii and 0.7 Å of both atoms' shortest: O–Rb 7.3 per nm² at 2.83–3.24 Å, Zn–Rb 2.9 per nm² at 3.46–3.54 Å", "structure": {"cell_A": [[-5.451, -3.147, 0.0], [5.451, -9.441, 0.0], [0.0, 0.0, 56.0]], "symbols": "Rb O O Nd Nd O O Rb Rb O O Nd Nd O O Rb Rb O O Nd Nd O O Rb Rb O O Nd Nd O O Rb Rb O O Nd Nd O O Rb Rb O O Nd Nd O O Rb Rb O O Nd Nd O O Rb Rb O O Nd Nd O O Rb Rb O O Nd Nd O O Rb Zn O Zn O Zn O Zn O Zn O Zn O Zn O Zn O Zn O Zn O Zn O Zn O Zn O Zn O Zn O Zn O Zn O Zn O Zn O Zn O Zn O Zn O Zn O Zn O Zn O Zn O Zn O Zn O Zn O Zn O Zn O Zn O Zn O Zn O Zn O Zn O Zn O Zn O Zn O Zn O Zn O Zn O Zn O Zn O Zn O Zn O Zn O Zn O Zn O Zn O Zn O Zn O Zn O Zn O Zn O Zn O Zn O Zn O Zn O Zn O Zn O Zn O Zn O Zn O", "substrate_atoms": 72, "positions_from_the_learned_potential_A": [[-0.2, -6.41, 6.92], [-1.77, -7.31, 8.91], [1.7, -7.41, 8.72], [1.81, -5.25, 9.86], [-0.02, -8.4, 10.13], [0.04, -6.27, 11.3], [3.56, -6.33, 11.21], [1.82, -7.34, 13.27], [-1.82, -7.34, 13.27], [-0.0, -8.39, 15.34], [1.82, -5.25, 15.34], [3.63, -6.29, 16.53], [0.0, -6.29, 16.53], [1.82, -7.34, 17.73], [-1.82, -7.34, 17.73], [1.82, -5.25, 19.79], [0.0, -8.39, 19.79], [-0.03, -6.3, 21.75], [-1.79, -9.43, 21.78], [-1.83, -7.36, 23.16], [1.82, -7.36, 22.97], [1.77, -5.28, 24.14], [0.07, -8.36, 24.26], [0.22, -6.12, 26.21], [-2.02, -3.27, 6.92], [-3.58, -4.17, 8.91], [-0.12, -4.26, 8.72], [-0.01, -2.1, 9.86], [-1.84, -5.25, 10.13], [-1.78, -3.12, 11.3], [1.75, -3.19, 11.21], [-0.0, -4.2, 13.27], [-3.63, -4.2, 13.27], [-1.82, -5.25, 15.34], [-0.0, -2.1, 15.34], [1.82, -3.15, 16.53], [-1.82, -3.15, 16.53], [0.0, -4.2, 17.73], [-3.63, -4.2, 17.73], [-0.0, -2.1, 19.79], [-1.82, -5.25, 19.79], [-1.8, -3.14, 21.69], [-3.61, -6.31, 21.74], [-3.61, -4.19, 22.9], [-0.0, -4.18, 23.05], [0.06, -2.06, 24.08], [-1.83, -5.22, 24.2], [-3.9, -4.24, 26.19], [1.61, -9.56, 6.92], [0.05, -10.46, 8.91], [3.52, -10.56, 8.72], [3.63, -8.39, 9.86], [1.8, -11.55, 10.13], [1.85, -9.42, 11.3], [5.38, -9.48, 11.21], [3.63, -10.49, 13.27], [0.0, -10.49, 13.27], [1.82, -11.54, 15.34], [3.63, -8.39, 15.34], [5.45, -9.44, 16.53], [1.82, -9.44, 16.53], [3.63, -10.49, 17.73], [0.0, -10.49, 17.73], [3.63, -8.39, 19.79], [1.82, -11.54, 19.79], [1.79, -9.48, 21.75], [-0.01, -12.56, 21.74], [-0.03, -10.51, 23.14], [-1.81, -1.06, 23.07], [3.57, -8.44, 24.16], [-3.64, -2.13, 24.2], [1.82, -9.53, 26.25], [1.56, -4.92, 48.75], [-2.09, -4.92, 49.08], [-1.36, -6.49, 48.28], [0.62, -6.49, 48.17], [1.37, -6.5, 46.27], [-2.11, -6.5, 46.35], [-1.39, -4.92, 45.43], [0.6, -4.92, 45.4], [1.35, -4.93, 43.57], [-2.11, -4.93, 43.58], [-1.38, -6.5, 42.63], [0.62, -6.5, 42.63], [1.35, -6.5, 40.8], [-2.11, -6.5, 40.8], [-1.38, -4.93, 39.86], [0.62, -4.92, 39.85], [1.35, -4.93, 38.02], [-2.11, -4.93, 38.02], [-1.38, -6.5, 37.08], [0.62, -6.5, 37.08], [1.35, -6.5, 35.24], [-2.11, -6.5, 35.25], [-1.38, -4.93, 34.31], [0.62, -4.92, 34.3], [1.35, -4.93, 32.49], [-2.1, -4.93, 32.45], [-1.3, -3.34, 31.65], [0.66, -3.35, 31.5], [1.45, -6.52, 29.65], [-2.03, -6.52, 29.69], [-1.08, -4.92, 29.27], [0.71, -4.94, 28.79], [1.56, -8.07, 48.75], [-2.09, -8.07, 49.08], [-1.36, -9.64, 48.28], [0.62, -9.64, 48.17], [1.37, -9.64, 46.27], [3.34, -6.5, 46.35], [-1.39, -8.07, 45.43], [0.6, -8.07, 45.4], [1.35, -8.07, 43.57], [-2.11, -8.07, 43.58], [-1.38, -9.65, 42.63], [0.62, -9.64, 42.63], [1.35, -9.65, 40.8], [3.34, -6.5, 40.8], [-1.38, -8.08, 39.86], [0.62, -8.07, 39.85], [1.35, -8.07, 38.02], [-2.11, -8.07, 38.02], [-1.38, -9.65, 37.08], [0.62, -9.64, 37.08], [1.35, -9.65, 35.24], [3.34, -6.5, 35.25], [-1.38, -8.08, 34.31], [0.62, -8.07, 34.3], [1.36, -8.07, 32.49], [-2.1, -8.08, 32.45], [-1.31, -6.51, 31.64], [0.65, -6.51, 31.5], [1.44, -9.63, 29.65], [3.43, -6.51, 29.68], [-1.07, -8.08, 29.16], [0.73, -8.07, 28.7], [1.56, -11.21, 48.75], [3.36, -8.07, 49.08], [4.09, -9.64, 48.28], [-4.83, -3.34, 48.17], [-4.08, -3.35, 46.27], [3.34, -9.64, 46.35], [4.06, -8.07, 45.43], [0.6, -11.22, 45.4], [1.35, -11.22, 43.57], [3.34, -8.07, 43.58], [4.07, -9.65, 42.63], [-4.83, -3.35, 42.63], [-4.1, -3.35, 40.8], [3.34, -9.65, 40.8], [4.07, -8.08, 39.86], [0.62, -11.22, 39.85], [1.35, -11.22, 38.02], [3.34, -8.07, 38.02], [4.07, -9.65, 37.08], [-4.83, -3.35, 37.08], [-4.1, -3.35, 35.24], [3.34, -9.65, 35.25], [4.07, -8.08, 34.31], [0.62, -11.22, 34.3], [1.36, -11.21, 32.49], [3.35, -8.07, 32.45], [-1.31, -9.65, 31.62], [0.66, -9.64, 31.48], [-4.01, -3.32, 29.67], [3.43, -9.62, 29.65], [4.43, -8.06, 29.14], [0.78, -11.2, 28.7], [-3.89, -4.92, 48.75], [-2.09, -1.77, 49.08], [-1.36, -3.35, 48.28], [0.62, -3.34, 48.17], [1.37, -3.35, 46.27], [-2.11, -3.35, 46.35], [-1.39, -1.78, 45.43], [0.6, -1.77, 45.4], [-4.1, -4.93, 43.57], [-2.11, -1.78, 43.58], [-1.38, -3.36, 42.63], [0.62, -3.35, 42.63], [1.35, -3.35, 40.8], [-2.11, -3.35, 40.8], [-1.38, -1.78, 39.86], [0.62, -1.78, 39.85], [-4.1, -4.93, 38.02], [-2.11, -1.78, 38.02], [-1.38, -3.36, 37.08], [0.62, -3.35, 37.08], [1.35, -3.35, 35.24], [-2.11, -3.35, 35.25], [-1.38, -1.78, 34.31], [0.62, -1.78, 34.3], [-4.1, -4.92, 32.49], [-2.1, -1.76, 32.44], [4.13, -9.63, 31.62], [-4.8, -3.34, 31.5], [1.44, -3.36, 29.64], [-2.03, -3.33, 29.7], [-1.06, -1.77, 29.2], [0.75, -1.76, 28.8]], "relaxed_positions_A": [[-0.2, -6.41, 6.92], [-1.77, -7.31, 8.91], [1.7, -7.41, 8.72], [1.81, -5.25, 9.86], [-0.02, -8.4, 10.13], [0.04, -6.27, 11.3], [3.56, -6.33, 11.21], [1.82, -7.34, 13.27], [-1.82, -7.34, 13.27], [0.0, -8.39, 15.34], [1.82, -5.25, 15.34], [3.63, -6.29, 16.53], [0.0, -6.29, 16.53], [1.82, -7.34, 17.73], [-1.82, -7.34, 17.73], [1.82, -5.25, 19.79], [0.0, -8.39, 19.79], [-0.04, -6.3, 21.84], [-1.79, -9.43, 21.87], [-1.83, -7.36, 23.17], [1.82, -7.36, 23.0], [1.76, -5.28, 24.15], [0.07, -8.36, 24.27], [0.21, -6.14, 26.14], [-2.02, -3.27, 6.92], [-3.58, -4.17, 8.91], [-0.12, -4.26, 8.72], [-0.01, -2.1, 9.86], [-1.84, -5.25, 10.13], [-1.78, -3.12, 11.3], [1.75, -3.19, 11.21], [0.0, -4.2, 13.27], [-3.63, -4.2, 13.27], [-1.82, -5.25, 15.34], [0.0, -2.1, 15.34], [1.82, -3.15, 16.53], [-1.82, -3.15, 16.53], [0.0, -4.2, 17.73], [-3.63, -4.2, 17.73], [0.0, -2.1, 19.79], [-1.82, -5.25, 19.79], [-1.8, -3.14, 21.79], [-3.61, -6.31, 21.83], [-3.61, -4.19, 22.93], [-0.0, -4.18, 23.07], [0.06, -2.07, 24.13], [-1.82, -5.22, 24.23], [-3.87, -4.23, 26.17], [1.61, -9.56, 6.92], [0.05, -10.46, 8.91], [3.52, -10.56, 8.72], [3.63, -8.39, 9.86], [1.8, -11.55, 10.13], [1.85, -9.42, 11.3], [5.38, -9.48, 11.21], [3.63, -10.49, 13.27], [0.0, -10.49, 13.27], [1.82, -11.54, 15.34], [3.63, -8.39, 15.34], [5.45, -9.44, 16.53], [1.82, -9.44, 16.53], [3.63, -10.49, 17.73], [0.0, -10.49, 17.73], [3.63, -8.39, 19.79], [1.82, -11.54, 19.79], [1.79, -9.48, 21.84], [-0.01, -12.56, 21.83], [-0.03, -10.51, 23.15], [-1.8, -1.07, 23.09], [3.56, -8.44, 24.19], [-3.63, -2.12, 24.22], [1.81, -9.53, 26.18], [1.58, -4.91, 48.73], [-2.07, -4.91, 49.06], [-1.34, -6.49, 48.27], [0.64, -6.48, 48.15], [1.39, -6.49, 46.26], [-2.09, -6.49, 46.34], [-1.38, -4.92, 45.42], [0.62, -4.92, 45.38], [1.37, -4.92, 43.56], [-2.09, -4.92, 43.56], [-1.36, -6.5, 42.62], [0.63, -6.49, 42.62], [1.37, -6.49, 40.78], [-2.09, -6.49, 40.79], [-1.36, -4.92, 39.84], [0.63, -4.92, 39.84], [1.37, -4.92, 38.01], [-2.09, -4.92, 38.01], [-1.36, -6.5, 37.07], [0.63, -6.49, 37.06], [1.37, -6.49, 35.23], [-2.09, -6.49, 35.23], [-1.36, -4.92, 34.29], [0.63, -4.92, 34.29], [1.36, -4.93, 32.45], [-2.09, -4.92, 32.45], [-1.31, -3.34, 31.62], [0.66, -3.35, 31.49], [1.45, -6.51, 29.61], [-2.02, -6.51, 29.67], [-1.08, -4.91, 29.2], [0.72, -4.93, 28.76], [1.58, -8.06, 48.73], [-2.07, -8.06, 49.06], [-1.34, -9.63, 48.27], [0.64, -9.63, 48.15], [1.39, -9.64, 46.26], [3.36, -6.49, 46.34], [-1.38, -8.06, 45.42], [0.62, -8.06, 45.38], [1.37, -8.07, 43.56], [-2.09, -8.07, 43.56], [-1.36, -9.64, 42.62], [0.63, -9.64, 42.62], [1.37, -9.64, 40.78], [3.36, -6.49, 40.79], [-1.36, -8.07, 39.84], [0.63, -8.06, 39.84], [1.37, -8.07, 38.01], [-2.09, -8.07, 38.01], [-1.36, -9.64, 37.07], [0.63, -9.64, 37.06], [1.37, -9.64, 35.23], [3.36, -6.49, 35.23], [-1.36, -8.07, 34.29], [0.63, -8.06, 34.29], [1.36, -8.07, 32.46], [-2.1, -8.08, 32.45], [-1.32, -6.51, 31.6], [0.65, -6.5, 31.48], [1.44, -9.62, 29.62], [3.44, -6.51, 29.66], [-1.08, -8.08, 29.1], [0.73, -8.07, 28.69], [1.58, -11.21, 48.73], [3.38, -8.06, 49.06], [4.11, -9.63, 48.27], [-4.81, -3.34, 48.15], [-4.06, -3.34, 46.26], [3.36, -9.64, 46.34], [4.08, -8.06, 45.42], [0.62, -11.21, 45.38], [1.37, -11.21, 43.56], [3.36, -8.07, 43.56], [4.09, -9.64, 42.62], [-4.82, -3.34, 42.62], [-4.08, -3.35, 40.78], [3.36, -9.64, 40.79], [4.09, -8.07, 39.84], [0.63, -11.21, 39.84], [1.37, -11.21, 38.01], [3.36, -8.07, 38.01], [4.09, -9.64, 37.07], [-4.82, -3.34, 37.06], [-4.08, -3.35, 35.23], [3.36, -9.64, 35.23], [4.09, -8.07, 34.29], [0.63, -11.21, 34.29], [1.36, -11.21, 32.46], [3.35, -8.07, 32.45], [-1.32, -9.65, 31.59], [0.65, -9.64, 31.48], [-4.02, -3.32, 29.65], [3.43, -9.62, 29.64], [4.41, -8.06, 29.07], [0.78, -11.2, 28.7], [-3.87, -4.91, 48.73], [-2.07, -1.76, 49.06], [-1.34, -3.34, 48.27], [0.64, -3.34, 48.15], [1.39, -3.34, 46.26], [-2.09, -3.34, 46.34], [-1.38, -1.77, 45.42], [0.62, -1.77, 45.38], [-4.08, -4.92, 43.56], [-2.09, -1.77, 43.56], [-1.36, -3.35, 42.62], [0.63, -3.34, 42.62], [1.37, -3.35, 40.78], [-2.09, -3.35, 40.79], [-1.36, -1.77, 39.84], [0.63, -1.77, 39.84], [-4.08, -4.92, 38.01], [-2.09, -1.77, 38.01], [-1.36, -3.35, 37.07], [0.63, -3.34, 37.06], [1.37, -3.35, 35.23], [-2.09, -3.35, 35.23], [-1.36, -1.77, 34.29], [0.63, -1.77, 34.29], [-4.09, -4.92, 32.45], [-2.1, -1.76, 32.45], [4.12, -9.63, 31.58], [-4.81, -3.34, 31.5], [1.44, -3.36, 29.61], [-2.03, -3.33, 29.69], [-1.07, -1.77, 29.14], [0.74, -1.76, 28.79]], "largest_force_eV_per_A": 0.034}, "notes_on_the_results": {"warnings": ["Alone, the slab of RbNdO₂ has states deep in its gap, as a face that isn't fully reconstructed does. Its bare levels, the dipole and the work may therefore be far from a real surface's, and so may the line-up where the crystals hardly bond.", "In r²SCAN's narrower gaps the two crystals' bands overlap, so charge that passes between them may make the offsets too small.", "The joined cell has rearranged, moving an atom of Rb in RbNdO₂ by 2.3 Å, and another search could end elsewhere.", "Alone, the slab of RbNdO₂ has rearranged, moving an atom of Rb by 2.3 Å, much as in the joined cell. Its bare levels are that slab's, and the work is measured against it."]}, "run_times": ["structure search with the learned potential PET-MAD and D3 (200 atoms): 409 s on 16 vCPUs (AMD EPYC).", "r²SCAN+rVV10 potentials and edges of a bulk crystal in our DFT code, 2 runs (4 atoms): 4 s each on 16 vCPUs (AMD EPYC).", "HSE06 band edges of a bulk crystal in our DFT code (4 atoms): 22 s on 16 vCPUs (AMD EPYC).", "HSE06 band edges of a bulk crystal in our DFT code (4 atoms): 13 s on 16 vCPUs (Intel Xeon).", "r²SCAN+rVV10 relaxation of a slab in our DFT code, 2 runs (128 to 200 atoms): 125 to 933 s each on 16 vCPUs (AMD EPYC, Intel Xeon).", "r²SCAN+rVV10 single point of a slab in our DFT code, 3 runs (72 to 200 atoms): 36 to 438 s each on 16 vCPUs (AMD EPYC, Intel Xeon).", "r²SCAN+rVV10 relaxation of a slab in our DFT code (72 atoms): 806 s on 16 vCPUs (Intel Xeon)."]}